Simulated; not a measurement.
{"series": "Diffusion of Ta along grain boundaries of Cu (fcc)", "what_changes": "the boundary", "about": "These values are gathered from the members' own records, and the series may have further members that aren't given here. A pair of members is compared in the methods that have both. The methods disagree on it if two put it in opposite orders, each by more than any stated margin, and it's otherwise too close to tell if one is within that margin. Signs are counted likewise. A percentage is null where the mean size is within the margin. Agreement between methods doesn't show that they're right.", "quantities": [{"quantity": "activation energy in the easiest direction, in eV", "methods_and_checks": ["r²SCAN forms and saddles in the DFT code, from a learned potential's search, with the other methods as single points on those structures, scaled to their own lattices. They're at 0 K, with one defect in a small periodic cell. Each activation energy counts from the lowest state in its own cell, so a boundary that binds the mover can have a higher one than the crystal and still carry more. H, B, C, N and O were made to travel only as interstitials. This sort missed its lab check, of activation energies in metals. Differences between guests in one metal were off by 0.41 eV, or 148% of their measured size. Differences between metals' self-diffusion were off by 0.50 eV, or 54% of their measured size. Most guests' measurements are of the triple product, which includes segregation, and were compared with the route's top over the guest in the perfect crystal. The median of three of our higher-energy boundaries stood for a polycrystal. Each was taken in its easiest direction, though a real polycrystal needs the harder ones too."], "members": [{"member": "Σ3 (111)[1-10] symmetric tilt boundary", "r²SCAN": 1.82, "PBEsol": 1.91, "RPBE": 1.71}, {"member": "Σ11 (113)[1-10] symmetric tilt boundary", "r²SCAN": 1.44, "PBEsol": 1.52, "RPBE": 1.33}, {"member": "Σ3 (112)[1-10] symmetric tilt boundary", "note": "For Ta in place of Cu, with one Cu vacancy, at the boundary: in this narrow cell it can travel through its periodic image, by a closed row of displaced atoms or by leaving a part of itself behind, which is no lone defect's route. Such forms, and the hops whose proposed paths do so, were set aside. For Ta as an interstitial, or on a site beside an interstitial Cu atom, at the boundary: in its lowest form the two sides have sheared by 0.6 Å, which one defect couldn't do to a wide boundary, so its energy depends on the cell's coverage.", "r²SCAN": 1.35, "PBEsol": 1.46, "RPBE": 1.26}, {"member": "Σ9 (114)[1-10] symmetric tilt boundary", "note": "For Ta as an interstitial, or on a site beside an interstitial Cu atom, at the boundary: in this narrow cell it can travel through its periodic image, by a closed row of displaced atoms or by leaving a part of itself behind, which is no lone defect's route. Such forms, and the hops whose proposed paths do so, were set aside. For Ta as an interstitial, or on a site beside an interstitial Cu atom, at the boundary: the host can rebuild around it into a structure that is 0.13 eV lower in r²SCAN, at the relaxations' settings. That was set aside, so its forms here are only metastable, and a route through rebuilt ones might have a lower top.", "r²SCAN": 1.69, "PBEsol": 1.77, "RPBE": 1.57}, {"member": "Σ27 (115)[1-10] symmetric tilt boundary", "r²SCAN": 1.7, "PBEsol": 1.82, "RPBE": 1.58}, {"member": "Σ11 (332)[1-10] symmetric tilt boundary", "r²SCAN": 1.41, "PBEsol": 1.5, "RPBE": 1.26}, {"member": "Σ5 (001) twist boundary", "r²SCAN": 0.96, "PBEsol": 0.99, "RPBE": 0.84}, {"member": "Σ13 (320)[001] symmetric tilt boundary", "note": "For Ta as an interstitial, or on a site beside an interstitial Cu atom, at the boundary: in this narrow cell it can travel through its periodic image, by a closed row of displaced atoms or by leaving a part of itself behind, which is no lone defect's route. Such forms, and the hops whose proposed paths do so, were set aside. ", "r²SCAN": 1.49, "PBEsol": 1.5, "RPBE": 1.2}, {"member": "Σ9 (221)[1-10] symmetric tilt boundary", "r²SCAN": 1.21, "PBEsol": 1.24, "RPBE": 1.11}, {"member": "Σ19 (331)[1-10] symmetric tilt boundary", "note": "For Ta in place of Cu, with one Cu vacancy, at the boundary: at its highest point along [1-10] the two sides have sheared by 0.4 Å, which one defect couldn't do to a wide boundary, so that barrier may depend on the cell's width.", "r²SCAN": 1.32, "PBEsol": 1.39, "RPBE": 1.18}, {"member": "Σ13 (431)[-111] symmetric tilt boundary", "note": "For Ta in place of Cu, with one Cu vacancy, at the boundary: its highest hop along [-111] moves 4 atoms at once, by 9.1 Å in all, in a cell only 9.8 Å wide, so its barrier may depend on that width.", "r²SCAN": 1.81, "PBEsol": 1.92, "RPBE": 1.6}, {"member": "Σ13 (510)[001] symmetric tilt boundary", "note": "For Ta as an interstitial, or on a site beside an interstitial Cu atom, at the boundary: its highest hop along [001] moves 4 atoms at once, by 8.8 Å in all, in a cell only 9.1 Å wide, so its barrier may depend on that width.", "r²SCAN": 1.62, "PBEsol": 1.65, "RPBE": 1.37}, {"member": "Σ7 (321)[-111] symmetric tilt boundary", "note": "For Ta in place of Cu, with one Cu vacancy, at the boundary: its highest hop along [-111] moves 6 atoms at once, by 8.6 Å in all, in a cell only 9.1 Å wide, so its barrier may depend on that width.", "r²SCAN": 1.77, "PBEsol": 1.83, "RPBE": 1.55}, {"member": "Σ5 (310)[001] symmetric tilt boundary", "note": "For Ta in place of Cu, with one Cu vacancy, at the boundary: in this narrow cell it can travel through its periodic image, by a closed row of displaced atoms or by leaving a part of itself behind, which is no lone defect's route. Such forms, and the hops whose proposed paths do so, were set aside. For Ta as an interstitial, or on a site beside an interstitial Cu atom, at the boundary: in this narrow cell it can travel through its periodic image, by a closed row of displaced atoms or by leaving a part of itself behind, which is no lone defect's route. Such forms, and the hops whose proposed paths do so, were set aside. ", "r²SCAN": 1.85, "PBEsol": 1.84, "RPBE": 1.54}, {"member": "Σ17 (410)[001] symmetric tilt boundary", "note": "For Ta as an interstitial, or on a site beside an interstitial Cu atom, at the boundary: its highest hop along [001] moves 4 atoms at once, by 8.8 Å in all, in a cell only 9.1 Å wide, so its barrier may depend on that width.", "r²SCAN": 1.65, "PBEsol": 1.67, "RPBE": 1.41}, {"member": "Σ5 (210)[001] symmetric tilt boundary", "note": "For Ta in place of Cu, with one Cu vacancy, at the boundary: its highest hop along [001] moves 4 atoms at once, by 7.1 Å in all, in a cell only 8.8 Å wide, so its barrier may depend on that width.", "r²SCAN": 1.19, "PBEsol": 1.19, "RPBE": 0.98}], "agreement": {"margin": 0.05, "all methods": {"on_each_member's_sign": {"agree": 16, "disagree": 0}, "on_each_pair's_order": {"agree": 95, "disagree": 2, "too_close_to_tell": 23}}, "PBEsol against r²SCAN": {"on_each_member's_sign": {"agree": 16, "disagree": 0}, "on_each_pair's_order": {"agree": 101, "disagree": 0, "too_close_to_tell": 19}, "mean_difference": 0.0575, "mean_absolute_difference_as_percent_of_the_mean_size": 3.9, "mean_absolute_difference_in_changes_between_members_as_percent_of_their_mean_size": 16.1}, "RPBE against r²SCAN": {"on_each_member's_sign": {"agree": 16, "disagree": 0}, "on_each_pair's_order": {"agree": 95, "disagree": 2, "too_close_to_tell": 23}, "mean_difference": -0.174, "mean_absolute_difference_as_percent_of_the_mean_size": 11.5, "mean_absolute_difference_in_changes_between_members_as_percent_of_their_mean_size": 26.9}}}, {"quantity": "segregation energy of the lowest state, in eV (negative where it's bound)", "methods_and_checks": ["r²SCAN forms and saddles in the DFT code, from a learned potential's search, with the other methods as single points on those structures, scaled to their own lattices. They're at 0 K, with one defect in a small periodic cell. Each activation energy counts from the lowest state in its own cell, so a boundary that binds the mover can have a higher one than the crystal and still carry more. H, B, C, N and O were made to travel only as interstitials. This sort missed its lab check, of activation energies in metals. Differences between guests in one metal were off by 0.41 eV, or 148% of their measured size. Differences between metals' self-diffusion were off by 0.50 eV, or 54% of their measured size. Most guests' measurements are of the triple product, which includes segregation, and were compared with the route's top over the guest in the perfect crystal. The median of three of our higher-energy boundaries stood for a polycrystal. Each was taken in its easiest direction, though a real polycrystal needs the harder ones too."], "members": [{"member": "Σ3 (111)[1-10] symmetric tilt boundary", "r²SCAN": -0.01, "PBEsol": 0.0, "RPBE": -0.02}, {"member": "Σ11 (113)[1-10] symmetric tilt boundary", "r²SCAN": -0.28, "PBEsol": -0.29, "RPBE": -0.21}, {"member": "Σ3 (112)[1-10] symmetric tilt boundary", "note": "For Ta in place of Cu, with one Cu vacancy, at the boundary: in this narrow cell it can travel through its periodic image, by a closed row of displaced atoms or by leaving a part of itself behind, which is no lone defect's route. Such forms, and the hops whose proposed paths do so, were set aside. For Ta as an interstitial, or on a site beside an interstitial Cu atom, at the boundary: in its lowest form the two sides have sheared by 0.6 Å, which one defect couldn't do to a wide boundary, so its energy depends on the cell's coverage.", "r²SCAN": -0.29, "PBEsol": -0.3, "RPBE": -0.23}, {"member": "Σ9 (114)[1-10] symmetric tilt boundary", "note": "For Ta as an interstitial, or on a site beside an interstitial Cu atom, at the boundary: in this narrow cell it can travel through its periodic image, by a closed row of displaced atoms or by leaving a part of itself behind, which is no lone defect's route. Such forms, and the hops whose proposed paths do so, were set aside. For Ta as an interstitial, or on a site beside an interstitial Cu atom, at the boundary: the host can rebuild around it into a structure that is 0.13 eV lower in r²SCAN, at the relaxations' settings. That was set aside, so its forms here are only metastable, and a route through rebuilt ones might have a lower top.", "r²SCAN": -0.6, "PBEsol": -0.6, "RPBE": -0.45}, {"member": "Σ27 (115)[1-10] symmetric tilt boundary", "r²SCAN": -0.57, "PBEsol": -0.57, "RPBE": -0.41}, {"member": "Σ11 (332)[1-10] symmetric tilt boundary", "r²SCAN": -0.42, "PBEsol": -0.45, "RPBE": -0.29}, {"member": "Σ5 (001) twist boundary", "r²SCAN": -0.49, "PBEsol": -0.49, "RPBE": -0.35}, {"member": "Σ13 (320)[001] symmetric tilt boundary", "note": "For Ta as an interstitial, or on a site beside an interstitial Cu atom, at the boundary: in this narrow cell it can travel through its periodic image, by a closed row of displaced atoms or by leaving a part of itself behind, which is no lone defect's route. Such forms, and the hops whose proposed paths do so, were set aside. ", "r²SCAN": -0.8, "PBEsol": -0.81, "RPBE": -0.58}, {"member": "Σ9 (221)[1-10] symmetric tilt boundary", "r²SCAN": -0.31, "PBEsol": -0.32, "RPBE": -0.18}, {"member": "Σ19 (331)[1-10] symmetric tilt boundary", "note": "For Ta in place of Cu, with one Cu vacancy, at the boundary: at its highest point along [1-10] the two sides have sheared by 0.4 Å, which one defect couldn't do to a wide boundary, so that barrier may depend on the cell's width.", "r²SCAN": -0.52, "PBEsol": -0.53, "RPBE": -0.41}, {"member": "Σ13 (431)[-111] symmetric tilt boundary", "note": "For Ta in place of Cu, with one Cu vacancy, at the boundary: its highest hop along [-111] moves 4 atoms at once, by 9.1 Å in all, in a cell only 9.8 Å wide, so its barrier may depend on that width.", "r²SCAN": -0.8, "PBEsol": -0.82, "RPBE": -0.57}, {"member": "Σ13 (510)[001] symmetric tilt boundary", "note": "For Ta as an interstitial, or on a site beside an interstitial Cu atom, at the boundary: its highest hop along [001] moves 4 atoms at once, by 8.8 Å in all, in a cell only 9.1 Å wide, so its barrier may depend on that width.", "r²SCAN": -1.1, "PBEsol": -1.09, "RPBE": -0.78}, {"member": "Σ7 (321)[-111] symmetric tilt boundary", "note": "For Ta in place of Cu, with one Cu vacancy, at the boundary: its highest hop along [-111] moves 6 atoms at once, by 8.6 Å in all, in a cell only 9.1 Å wide, so its barrier may depend on that width.", "r²SCAN": -0.78, "PBEsol": -0.79, "RPBE": -0.58}, {"member": "Σ5 (310)[001] symmetric tilt boundary", "note": "For Ta in place of Cu, with one Cu vacancy, at the boundary: in this narrow cell it can travel through its periodic image, by a closed row of displaced atoms or by leaving a part of itself behind, which is no lone defect's route. Such forms, and the hops whose proposed paths do so, were set aside. For Ta as an interstitial, or on a site beside an interstitial Cu atom, at the boundary: in this narrow cell it can travel through its periodic image, by a closed row of displaced atoms or by leaving a part of itself behind, which is no lone defect's route. Such forms, and the hops whose proposed paths do so, were set aside. ", "r²SCAN": -1.1, "PBEsol": -1.1, "RPBE": -0.82}, {"member": "Σ17 (410)[001] symmetric tilt boundary", "note": "For Ta as an interstitial, or on a site beside an interstitial Cu atom, at the boundary: its highest hop along [001] moves 4 atoms at once, by 8.8 Å in all, in a cell only 9.1 Å wide, so its barrier may depend on that width.", "r²SCAN": -1.09, "PBEsol": -1.09, "RPBE": -0.78}, {"member": "Σ5 (210)[001] symmetric tilt boundary", "note": "For Ta in place of Cu, with one Cu vacancy, at the boundary: its highest hop along [001] moves 4 atoms at once, by 7.1 Å in all, in a cell only 8.8 Å wide, so its barrier may depend on that width.", "r²SCAN": -0.55, "PBEsol": -0.57, "RPBE": -0.36}], "agreement": {"margin": 0.05, "all methods": {"on_each_member's_sign": {"agree": 15, "disagree": 0, "too_close_to_tell": 1}, "on_each_pair's_order": {"agree": 102, "disagree": 0, "too_close_to_tell": 18}}, "PBEsol against r²SCAN": {"on_each_member's_sign": {"agree": 15, "disagree": 0, "too_close_to_tell": 1}, "on_each_pair's_order": {"agree": 104, "disagree": 0, "too_close_to_tell": 16}, "mean_difference": -0.00687, "mean_absolute_difference_as_percent_of_the_mean_size": 1.5, "mean_absolute_difference_in_changes_between_members_as_percent_of_their_mean_size": 3.3}, "RPBE against r²SCAN": {"on_each_member's_sign": {"agree": 15, "disagree": 0, "too_close_to_tell": 1}, "on_each_pair's_order": {"agree": 103, "disagree": 0, "too_close_to_tell": 17}, "mean_difference": 0.168, "mean_absolute_difference_as_percent_of_the_mean_size": 27.9, "mean_absolute_difference_in_changes_between_members_as_percent_of_their_mean_size": 28.5}}}, {"quantity": "activation energy in the easiest direction less the perfect crystal's, in eV", "methods_and_checks": ["r²SCAN forms and saddles in the DFT code, from a learned potential's search, with the other methods as single points on those structures, scaled to their own lattices. They're at 0 K, with one defect in a small periodic cell. Each activation energy counts from the lowest state in its own cell, so a boundary that binds the mover can have a higher one than the crystal and still carry more. H, B, C, N and O were made to travel only as interstitials. This sort missed its lab check, of activation energies in metals. Differences between guests in one metal were off by 0.41 eV, or 148% of their measured size. Differences between metals' self-diffusion were off by 0.50 eV, or 54% of their measured size. Most guests' measurements are of the triple product, which includes segregation, and were compared with the route's top over the guest in the perfect crystal. The median of three of our higher-energy boundaries stood for a polycrystal. Each was taken in its easiest direction, though a real polycrystal needs the harder ones too."], "members": [{"member": "Σ3 (111)[1-10] symmetric tilt boundary", "r²SCAN": -0.07, "PBEsol": -0.06, "RPBE": -0.05}, {"member": "Σ11 (113)[1-10] symmetric tilt boundary", "r²SCAN": -0.45, "PBEsol": -0.45, "RPBE": -0.43}, {"member": "Σ3 (112)[1-10] symmetric tilt boundary", "note": "For Ta in place of Cu, with one Cu vacancy, at the boundary: in this narrow cell it can travel through its periodic image, by a closed row of displaced atoms or by leaving a part of itself behind, which is no lone defect's route. Such forms, and the hops whose proposed paths do so, were set aside. For Ta as an interstitial, or on a site beside an interstitial Cu atom, at the boundary: in its lowest form the two sides have sheared by 0.6 Å, which one defect couldn't do to a wide boundary, so its energy depends on the cell's coverage.", "r²SCAN": -0.53, "PBEsol": -0.51, "RPBE": -0.5}, {"member": "Σ9 (114)[1-10] symmetric tilt boundary", "note": "For Ta as an interstitial, or on a site beside an interstitial Cu atom, at the boundary: in this narrow cell it can travel through its periodic image, by a closed row of displaced atoms or by leaving a part of itself behind, which is no lone defect's route. Such forms, and the hops whose proposed paths do so, were set aside. For Ta as an interstitial, or on a site beside an interstitial Cu atom, at the boundary: the host can rebuild around it into a structure that is 0.13 eV lower in r²SCAN, at the relaxations' settings. That was set aside, so its forms here are only metastable, and a route through rebuilt ones might have a lower top.", "r²SCAN": -0.2, "PBEsol": -0.2, "RPBE": -0.19}, {"member": "Σ27 (115)[1-10] symmetric tilt boundary", "r²SCAN": -0.19, "PBEsol": -0.15, "RPBE": -0.18}, {"member": "Σ11 (332)[1-10] symmetric tilt boundary", "r²SCAN": -0.48, "PBEsol": -0.47, "RPBE": -0.5}, {"member": "Σ5 (001) twist boundary", "r²SCAN": -0.93, "PBEsol": -0.98, "RPBE": -0.92}, {"member": "Σ13 (320)[001] symmetric tilt boundary", "note": "For Ta as an interstitial, or on a site beside an interstitial Cu atom, at the boundary: in this narrow cell it can travel through its periodic image, by a closed row of displaced atoms or by leaving a part of itself behind, which is no lone defect's route. Such forms, and the hops whose proposed paths do so, were set aside. ", "r²SCAN": -0.4, "PBEsol": -0.47, "RPBE": -0.56}, {"member": "Σ9 (221)[1-10] symmetric tilt boundary", "r²SCAN": -0.67, "PBEsol": -0.73, "RPBE": -0.65}, {"member": "Σ19 (331)[1-10] symmetric tilt boundary", "note": "For Ta in place of Cu, with one Cu vacancy, at the boundary: at its highest point along [1-10] the two sides have sheared by 0.4 Å, which one defect couldn't do to a wide boundary, so that barrier may depend on the cell's width.", "r²SCAN": -0.57, "PBEsol": -0.58, "RPBE": -0.58}, {"member": "Σ13 (431)[-111] symmetric tilt boundary", "note": "For Ta in place of Cu, with one Cu vacancy, at the boundary: its highest hop along [-111] moves 4 atoms at once, by 9.1 Å in all, in a cell only 9.8 Å wide, so its barrier may depend on that width.", "r²SCAN": -0.07, "PBEsol": -0.05, "RPBE": -0.16}, {"member": "Σ13 (510)[001] symmetric tilt boundary", "note": "For Ta as an interstitial, or on a site beside an interstitial Cu atom, at the boundary: its highest hop along [001] moves 4 atoms at once, by 8.8 Å in all, in a cell only 9.1 Å wide, so its barrier may depend on that width.", "r²SCAN": -0.27, "PBEsol": -0.32, "RPBE": -0.39}, {"member": "Σ7 (321)[-111] symmetric tilt boundary", "note": "For Ta in place of Cu, with one Cu vacancy, at the boundary: its highest hop along [-111] moves 6 atoms at once, by 8.6 Å in all, in a cell only 9.1 Å wide, so its barrier may depend on that width.", "r²SCAN": -0.12, "PBEsol": -0.14, "RPBE": -0.21}, {"member": "Σ5 (310)[001] symmetric tilt boundary", "note": "For Ta in place of Cu, with one Cu vacancy, at the boundary: in this narrow cell it can travel through its periodic image, by a closed row of displaced atoms or by leaving a part of itself behind, which is no lone defect's route. Such forms, and the hops whose proposed paths do so, were set aside. For Ta as an interstitial, or on a site beside an interstitial Cu atom, at the boundary: in this narrow cell it can travel through its periodic image, by a closed row of displaced atoms or by leaving a part of itself behind, which is no lone defect's route. Such forms, and the hops whose proposed paths do so, were set aside. ", "r²SCAN": -0.03, "PBEsol": -0.13, "RPBE": -0.22}, {"member": "Σ17 (410)[001] symmetric tilt boundary", "note": "For Ta as an interstitial, or on a site beside an interstitial Cu atom, at the boundary: its highest hop along [001] moves 4 atoms at once, by 8.8 Å in all, in a cell only 9.1 Å wide, so its barrier may depend on that width.", "r²SCAN": -0.23, "PBEsol": -0.3, "RPBE": -0.35}, {"member": "Σ5 (210)[001] symmetric tilt boundary", "note": "For Ta in place of Cu, with one Cu vacancy, at the boundary: its highest hop along [001] moves 4 atoms at once, by 7.1 Å in all, in a cell only 8.8 Å wide, so its barrier may depend on that width.", "r²SCAN": -0.7, "PBEsol": -0.78, "RPBE": -0.78}], "agreement": {"margin": 0.05, "all methods": {"on_each_member's_sign": {"agree": 13, "disagree": 0, "too_close_to_tell": 3}, "on_each_pair's_order": {"agree": 95, "disagree": 2, "too_close_to_tell": 23}}, "PBEsol against r²SCAN": {"on_each_member's_sign": {"agree": 14, "disagree": 0, "too_close_to_tell": 2}, "on_each_pair's_order": {"agree": 101, "disagree": 0, "too_close_to_tell": 19}, "mean_difference": -0.0256, "mean_absolute_difference_as_percent_of_the_mean_size": 10.3, "mean_absolute_difference_in_changes_between_members_as_percent_of_their_mean_size": 16.3}, "RPBE against r²SCAN": {"on_each_member's_sign": {"agree": 14, "disagree": 0, "too_close_to_tell": 2}, "on_each_pair's_order": {"agree": 95, "disagree": 2, "too_close_to_tell": 23}, "mean_difference": -0.0475, "mean_absolute_difference_as_percent_of_the_mean_size": 16.9, "mean_absolute_difference_in_changes_between_members_as_percent_of_their_mean_size": 26.9}}}, {"quantity": "activation energy of that mover's dilute flux in the easiest direction less the perfect crystal's, in eV (with the segregation energy counted)", "methods_and_checks": ["r²SCAN forms and saddles in the DFT code, from a learned potential's search, with the other methods as single points on those structures, scaled to their own lattices. They're at 0 K, with one defect in a small periodic cell. Each activation energy counts from the lowest state in its own cell, so a boundary that binds the mover can have a higher one than the crystal and still carry more. H, B, C, N and O were made to travel only as interstitials. This sort missed its lab check, of activation energies in metals. Differences between guests in one metal were off by 0.41 eV, or 148% of their measured size. Differences between metals' self-diffusion were off by 0.50 eV, or 54% of their measured size. Most guests' measurements are of the triple product, which includes segregation, and were compared with the route's top over the guest in the perfect crystal. The median of three of our higher-energy boundaries stood for a polycrystal. Each was taken in its easiest direction, though a real polycrystal needs the harder ones too."], "members": [{"member": "Σ3 (111)[1-10] symmetric tilt boundary", "r²SCAN": -0.08, "PBEsol": -0.06, "RPBE": -0.07}, {"member": "Σ11 (113)[1-10] symmetric tilt boundary", "r²SCAN": -0.73, "PBEsol": -0.75, "RPBE": -0.64}, {"member": "Σ3 (112)[1-10] symmetric tilt boundary", "note": "For Ta in place of Cu, with one Cu vacancy, at the boundary: in this narrow cell it can travel through its periodic image, by a closed row of displaced atoms or by leaving a part of itself behind, which is no lone defect's route. Such forms, and the hops whose proposed paths do so, were set aside. For Ta as an interstitial, or on a site beside an interstitial Cu atom, at the boundary: in its lowest form the two sides have sheared by 0.6 Å, which one defect couldn't do to a wide boundary, so its energy depends on the cell's coverage.", "r²SCAN": -0.82, "PBEsol": -0.82, "RPBE": -0.73}, {"member": "Σ9 (114)[1-10] symmetric tilt boundary", "note": "For Ta as an interstitial, or on a site beside an interstitial Cu atom, at the boundary: in this narrow cell it can travel through its periodic image, by a closed row of displaced atoms or by leaving a part of itself behind, which is no lone defect's route. Such forms, and the hops whose proposed paths do so, were set aside. For Ta as an interstitial, or on a site beside an interstitial Cu atom, at the boundary: the host can rebuild around it into a structure that is 0.13 eV lower in r²SCAN, at the relaxations' settings. That was set aside, so its forms here are only metastable, and a route through rebuilt ones might have a lower top.", "r²SCAN": -0.8, "PBEsol": -0.8, "RPBE": -0.64}, {"member": "Σ27 (115)[1-10] symmetric tilt boundary", "r²SCAN": -0.76, "PBEsol": -0.72, "RPBE": -0.6}, {"member": "Σ11 (332)[1-10] symmetric tilt boundary", "r²SCAN": -0.9, "PBEsol": -0.92, "RPBE": -0.8}, {"member": "Σ5 (001) twist boundary", "r²SCAN": -1.41, "PBEsol": -1.47, "RPBE": -1.27}, {"member": "Σ13 (320)[001] symmetric tilt boundary", "note": "For Ta as an interstitial, or on a site beside an interstitial Cu atom, at the boundary: in this narrow cell it can travel through its periodic image, by a closed row of displaced atoms or by leaving a part of itself behind, which is no lone defect's route. Such forms, and the hops whose proposed paths do so, were set aside. ", "r²SCAN": -1.2, "PBEsol": -1.28, "RPBE": -1.14}, {"member": "Σ9 (221)[1-10] symmetric tilt boundary", "r²SCAN": -0.98, "PBEsol": -1.05, "RPBE": -0.83}, {"member": "Σ19 (331)[1-10] symmetric tilt boundary", "note": "For Ta in place of Cu, with one Cu vacancy, at the boundary: at its highest point along [1-10] the two sides have sheared by 0.4 Å, which one defect couldn't do to a wide boundary, so that barrier may depend on the cell's width.", "r²SCAN": -1.08, "PBEsol": -1.12, "RPBE": -0.98}, {"member": "Σ13 (431)[-111] symmetric tilt boundary", "note": "For Ta in place of Cu, with one Cu vacancy, at the boundary: its highest hop along [-111] moves 4 atoms at once, by 9.1 Å in all, in a cell only 9.8 Å wide, so its barrier may depend on that width.", "r²SCAN": -0.88, "PBEsol": -0.87, "RPBE": -0.73}, {"member": "Σ13 (510)[001] symmetric tilt boundary", "note": "For Ta as an interstitial, or on a site beside an interstitial Cu atom, at the boundary: its highest hop along [001] moves 4 atoms at once, by 8.8 Å in all, in a cell only 9.1 Å wide, so its barrier may depend on that width.", "r²SCAN": -1.36, "PBEsol": -1.41, "RPBE": -1.17}, {"member": "Σ7 (321)[-111] symmetric tilt boundary", "note": "For Ta in place of Cu, with one Cu vacancy, at the boundary: its highest hop along [-111] moves 6 atoms at once, by 8.6 Å in all, in a cell only 9.1 Å wide, so its barrier may depend on that width.", "r²SCAN": -0.9, "PBEsol": -0.93, "RPBE": -0.79}, {"member": "Σ5 (310)[001] symmetric tilt boundary", "note": "For Ta in place of Cu, with one Cu vacancy, at the boundary: in this narrow cell it can travel through its periodic image, by a closed row of displaced atoms or by leaving a part of itself behind, which is no lone defect's route. Such forms, and the hops whose proposed paths do so, were set aside. For Ta as an interstitial, or on a site beside an interstitial Cu atom, at the boundary: in this narrow cell it can travel through its periodic image, by a closed row of displaced atoms or by leaving a part of itself behind, which is no lone defect's route. Such forms, and the hops whose proposed paths do so, were set aside. ", "r²SCAN": -1.13, "PBEsol": -1.23, "RPBE": -1.04}, {"member": "Σ17 (410)[001] symmetric tilt boundary", "note": "For Ta as an interstitial, or on a site beside an interstitial Cu atom, at the boundary: its highest hop along [001] moves 4 atoms at once, by 8.8 Å in all, in a cell only 9.1 Å wide, so its barrier may depend on that width.", "r²SCAN": -1.32, "PBEsol": -1.39, "RPBE": -1.14}, {"member": "Σ5 (210)[001] symmetric tilt boundary", "note": "For Ta in place of Cu, with one Cu vacancy, at the boundary: its highest hop along [001] moves 4 atoms at once, by 7.1 Å in all, in a cell only 8.8 Å wide, so its barrier may depend on that width.", "r²SCAN": -1.25, "PBEsol": -1.35, "RPBE": -1.14}], "agreement": {"margin": 0.05, "all methods": {"on_each_member's_sign": {"agree": 16, "disagree": 0}, "on_each_pair's_order": {"agree": 101, "disagree": 0, "too_close_to_tell": 19}}, "PBEsol against r²SCAN": {"on_each_member's_sign": {"agree": 16, "disagree": 0}, "on_each_pair's_order": {"agree": 106, "disagree": 0, "too_close_to_tell": 14}, "mean_difference": -0.0356, "mean_absolute_difference_as_percent_of_the_mean_size": 4.6, "mean_absolute_difference_in_changes_between_members_as_percent_of_their_mean_size": 14.2}, "RPBE against r²SCAN": {"on_each_member's_sign": {"agree": 16, "disagree": 0}, "on_each_pair's_order": {"agree": 102, "disagree": 0, "too_close_to_tell": 18}, "mean_difference": 0.118, "mean_absolute_difference_as_percent_of_the_mean_size": 12.1, "mean_absolute_difference_in_changes_between_members_as_percent_of_their_mean_size": 15.0}}}]}